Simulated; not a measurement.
{"series": "Single impacts of Ar at 25 eV on Ru(0001), along the normal, aimed at point 1 of an evenly scattered sequence", "what_changes": "the surface's ending or coverage, and with it the atoms at the aim", "about": "These values are gathered from the members' own records, and the series may have further members that aren't given here. A pair of members is compared in the methods that have both. The methods disagree on it if two put it in opposite orders, each by more than any stated margin, and it's otherwise too close to tell if one is within that margin. Signs are counted likewise. A percentage is null where the mean size is within the margin. Agreement between methods doesn't show that they're right.", "quantities": [{"quantity": "the share of its energy that the projectile takes away, in %", "methods_and_checks": [{"for": ["bare Ru(0001)"], "about": "Each value is from one trajectory of a neutral atom into a slab at rest, by Born–Oppenheimer dynamics in VASP in the functional that is named. In r²SCAN this method passed our check against measured scattering and trapping of noble gases on Pt and W, which doesn't test damage or sputtering. The periodic cells are small, which can change what leaves and the damage. Such cells were tested against much larger ones with Ar, on a learned potential. Where either cell lost an atom off its top, both lost as many in about 70%. The counts of broken bonds differed by 28% of their mean. Bonds are judged by distance."}, {"for": ["bare Ru(0001), after adding 15.9 O per nm²"], "about": "Each value is from one trajectory of a neutral atom into a slab at rest, by Born–Oppenheimer dynamics in VASP in the functional that is named. It hasn't been checked against measurements. The periodic cells are small, which can change what leaves and the damage. Such cells were tested against much larger ones with Ar, on a learned potential. Where either cell lost an atom off its top, both lost as many in about 70%. The counts of broken bonds differed by 28% of their mean. Bonds are judged by distance."}], "members": [{"member": "bare Ru(0001)", "note": "In r²SCAN: The Ar is reflected, and keeps 11.47 eV (45.9% of its energy). Nothing else leaves within 304 fs. No bond is left broken or new.", "r²SCAN": 45.9}, {"member": "bare Ru(0001), after adding 15.9 O per nm²", "note": "In r²SCAN: The Ar is reflected, and keeps 3.84 eV (15.4% of its energy). Nothing else leaves within 487 fs. No bond is left broken or new.", "r²SCAN": 15.4}]}, {"quantity": "the projectile's greatest depth beneath the top layer of Ru atoms, in Å", "methods_and_checks": [{"for": ["bare Ru(0001)"], "about": "Each value is from one trajectory of a neutral atom into a slab at rest, by Born–Oppenheimer dynamics in VASP in the functional that is named. In r²SCAN this method passed our check against measured scattering and trapping of noble gases on Pt and W, which doesn't test damage or sputtering. That layer's height is the one above which the slab at rest has about one such atom per 30 Å²."}, {"for": ["bare Ru(0001), after adding 15.9 O per nm²"], "about": "Each value is from one trajectory of a neutral atom into a slab at rest, by Born–Oppenheimer dynamics in VASP in the functional that is named. It hasn't been checked against measurements. That layer's height is the one above which the slab at rest has about one such atom per 30 Å²."}], "members": [{"member": "bare Ru(0001)", "note": "Its highest Ru, which is bonded to 9 Ru, lies 0.0 Å above that layer, and its highest atom of any kind 0.0 Å.", "r²SCAN": -1.09}, {"member": "bare Ru(0001), after adding 15.9 O per nm²", "note": "Its highest Ru, which is bonded to 9 Ru and 3 O, lies 0.0 Å above that layer, and its highest atom of any kind 1.2 Å.", "r²SCAN": -1.67}]}, {"quantity": "the greatest kinetic energy of any of the slab's atoms, in eV", "methods_and_checks": [{"for": ["bare Ru(0001)"], "about": "Each value is from one trajectory of a neutral atom into a slab at rest, by Born–Oppenheimer dynamics in VASP in the functional that is named. In r²SCAN this method passed our check against measured scattering and trapping of noble gases on Pt and W, which doesn't test damage or sputtering."}, {"for": ["bare Ru(0001), after adding 15.9 O per nm²"], "about": "Each value is from one trajectory of a neutral atom into a slab at rest, by Born–Oppenheimer dynamics in VASP in the functional that is named. It hasn't been checked against measurements."}], "members": [{"member": "bare Ru(0001)", "r²SCAN": 9.31}, {"member": "bare Ru(0001), after adding 15.9 O per nm²", "r²SCAN": 4.01}]}, {"quantity": "the potential energy at the step with the greatest force on the projectile, in eV", "methods_and_checks": ["Single points in VASP on structures from one r²SCAN trajectory for each member, counted from the slab at rest and the projectile far away. All the methods share those structures, and what an impact leaves is partly chance, so their agreement doesn't make a jump between members a trend. No such energy has been checked against a measurement."], "members": [{"member": "bare Ru(0001)", "r²SCAN": 15.62, "r²SCAN+rVV10": 15.39, "PBEsol": 14.8, "RPBE": 16.46}, {"member": "bare Ru(0001), after adding 15.9 O per nm²", "r²SCAN": 17.47, "r²SCAN+rVV10": 17.2, "PBEsol": 16.48, "RPBE": 18.56}], "agreement": {"margin": 0.2, "all methods": {"on_each_member's_sign": {"agree": 2, "disagree": 0}, "on_each_pair's_order": {"agree": 1, "disagree": 0}}, "r²SCAN+rVV10 against r²SCAN": {"on_each_member's_sign": {"agree": 2, "disagree": 0}, "on_each_pair's_order": {"agree": 1, "disagree": 0}, "mean_difference": -0.25, "mean_absolute_difference_as_percent_of_the_mean_size": 1.5, "mean_absolute_difference_in_changes_between_members_as_percent_of_their_mean_size": 2.2}, "PBEsol against r²SCAN": {"on_each_member's_sign": {"agree": 2, "disagree": 0}, "on_each_pair's_order": {"agree": 1, "disagree": 0}, "mean_difference": -0.905, "mean_absolute_difference_as_percent_of_the_mean_size": 5.5, "mean_absolute_difference_in_changes_between_members_as_percent_of_their_mean_size": 9.2}, "RPBE against r²SCAN": {"on_each_member's_sign": {"agree": 2, "disagree": 0}, "on_each_pair's_order": {"agree": 1, "disagree": 0}, "mean_difference": 0.965, "mean_absolute_difference_as_percent_of_the_mean_size": 5.8, "mean_absolute_difference_in_changes_between_members_as_percent_of_their_mean_size": 13.5}}}]}